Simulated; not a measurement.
{"material": "P-4m2 HgCdTe₂(112) [zincblende (110)] on I-42d AgAlSe₂(101)", "family": "junctions of semiconductors and insulators", "design": {"substrate": "AgAlSe2", "film": "HgCdTe2", "fit": 1}, "method": "One abrupt interface between two stoichiometric slabs in vacuum, at 0 K, with the film strained to the substrate. Indices are on the axes of each space group's standard setting. Each crystal was relaxed beforehand in r²SCAN+rVV10 in VASP. The learned potential PET-MAD ranked its faces and endings, and with D3 chose the arrangement, and but for magnetic metals and some other magnets set the film's thinning and inner displacements and each slab's far face, which DFT holds as they are. r²SCAN+rVV10 in our DFT code (PAW, 480 eV, dipole correction) relaxed up to 6 Å on each side of the interface, and the same atoms of each slab alone, for up to three pairs of endings. The values are those of the pair with the highest work of separation less the cost of its two cuts, which is the potential's less what the bare slabs gain in DFT. Band edges are those of the unstrained bulk crystals in HSE06, plus any spin–orbit shift from r²SCAN in VASP, lined up by the atoms' potentials in each slab's middle, and followed to the interface along any field there.", "check_against_measurements": {"summary": "The valence offsets were compared with published measurements on 103 pairs, whatever face was measured, and the conduction offsets on 40, many of them derived from measured gaps. They were 0.91 and 0.93 eV off (root mean square). Half of the valence offsets were within 0.38 eV, but 19 missed by over 1 eV, and the worst by 3.9 eV. Sorted afterwards, those with a face that is said to be made neutral by a partly filled plane, or with a warning of a field, did no better than predicting no change, and those with a gap of over 6 eV were about 1.2 eV off. The work and the dipole are unchecked. About a fifth of the library was added after this comparison: most of its magnets, ordered alloys and semimetals, every crystal of over 24 atoms, and those with Pr, Nd or a noble gas.", "properties": {"valence offset": {"bar": "missed, with a mean error in a change of 0.92 eV, against a bar of 0.35 and 1.76 for predicting no change", "least_change_taken_as_resolved": "0.95 eV"}, "conduction offset": {"bar": "missed, with a mean error in a change of 0.70 eV, against a bar of 0.35 and 1.42 for predicting no change", "least_change_taken_as_resolved": "0.95 eV"}}}, "known_limit": "Our DFT code often warns that a k-mesh, which is shifted off Γ, lacks the crystal's symmetry. For 107 bulk crystals with that warning, the HSE06 gaps were within 0.1 eV of VASP's. Its effect on the slabs is untested.", "warnings": ["Spin–orbit coupling may close or invert HgCdTe₂'s gap, which these edges don't allow for, so they may be out by a few tenths of an eV.", "HgCdTe₂ is a small ordered cell, which stands for a crystal whose mixed atoms are usually disordered. Its gap and band edges may differ from a random one's by a few tenths of an eV.", "Nothing tests how far the two crystals would react in time, or whether this interface could be grown. Other faces, endings or oxygen contents can give very different values."], "caution": "Some of these results are doubtful; see the notes after them.", "substrate": {"formula": "AgAlSe2", "space_group": "I-42d", "lattice_lengths_A": [5.976, 5.976, 10.875], "face": "(101)", "cells_in_the_ending": 1, "outer_planes_before_relaxing": "Ag, Se at 0.7 Å, Ag at 1.3 Å, Se at 2.2 Å", "on_the_relaxed_bare_face": "each element's outermost atom lies at a depth of 0.0 Å for Se, 0.6 Å for Ag and 2.1 Å for Al", "hse06_gap_eV": 2.31, "r2scan_rvv10_gap_without_spin_orbit_coupling_eV": 1.78, "spin_orbit_coupling_included": true, "bare_ionisation_energy_eV": 6.17, "bare_electron_affinity_eV": 3.85}, "film": {"formula": "HgCdTe2", "space_group": "P-4m2", "lattice_lengths_A": [4.609, 4.609, 6.555], "face": "(112)", "cells_in_the_ending": 1, "outer_planes_before_relaxing": "HgCdTe₂, HgCdTe₂ at 2.3 Å", "on_the_relaxed_bare_face": "each element's outermost atom lies at a depth of 0.0 Å for Te, 0.9 Å for Cd and 0.9 Å for Hg", "note": "The lattice lengths are the unstrained crystal's, and the bare levels the strained film's.", "hse06_gap_eV": 0.43, "r2scan_rvv10_gap_without_spin_orbit_coupling_eV": 0.29, "spin_orbit_coupling_included": true, "bare_ionisation_energy_eV": 5.07, "bare_electron_affinity_eV": 4.64}, "fit": "2 cells of HgCdTe₂(112) on 3 of AgAlSe₂(101), with [20-1] along [1-3-1], in 111.2 Å² and 176 atoms; the film is strained by −3.0% and −4.8% in the plane and +4.2% along its normal", "values": {"valence_offset_eV": 0.85, "conduction_offset_eV": -1.03, "work_of_separation_J_per_m2": 0.48, "shortest_distance_across_A": 2.78, "interface_dipole_eV": -0.25, "alignment": "straddling (type I), with the lower conduction edge in HgCdTe₂ and the higher valence edge in HgCdTe₂"}, "standard_errors": {"work_of_separation_J_per_m2": 0.01, "valence_offset_eV": 0.1, "conduction_offset_eV": 0.1, "interface_dipole_eV": 0.21, "shortest_distance_across_A": 0.08}, "definitions": {"valence_offset_eV": "The film's valence edge less the substrate's.", "conduction_offset_eV": "The film's conduction edge less the substrate's.", "work_of_separation_J_per_m2": "The energy to part the interface into two relaxed slabs, with the film still strained.", "shortest_distance_across_A": "The shortest distance between an atom of the substrate and one of the film.", "interface_dipole_eV": "How far joining raises the film's levels against the substrate's, from where a common vacuum level puts them.", "standard_errors": "Rough allowances for tied endings, a field in a slab, charge in r²SCAN's bands or a semimetal's gap on the k-mesh. They aren't statistical, and leave out the method's own error."}, "search": ["the learned potential PET-MAD, with D3's dispersion, relaxed 64 placings of 2 pairs of endings, and has a work of separation of 0.48 J/m² for this one", "AgAlSe₂ ends, before relaxing and in one cell of its face, in Ag, Se at 0.7 Å, Ag at 1.3 Å, Se at 2.2 Å", "HgCdTe₂ ends, before relaxing and in one cell of its face, in HgCdTe₂, HgCdTe₂ at 2.3 Å", "HgCdTe₂'s indices are on its ordered cell's axes, and its (112) is the (110) face of its parent zincblende"], "other_endings": ["in the same DFT with AgAlSe₂ ending in Se, Al at 0.5 Å, Se at 1.1 Å, Al at 1.8 Å, which ranks 0.03 J/m² behind: valence offset +0.65 eV, conduction offset −1.23 eV, dipole −0.68 eV and work of separation 0.45 J/m², with a bare ionisation energy of 6.39 eV for AgAlSe₂ and Te–Al nearest across (its joined cell's furthest atom, of Hg, moved 0.92 Å)", "another pair of endings ties with the first, in this ranking or in the potential's alone, so its values could have come first"], "bonding": "shortest distance across 2.78 Å (Cd–Se, the film's atom first); contacts within 1.17 times their covalent radii and 0.7 Å of both atoms' shortest: Cd–Se 1.8 per nm² at 2.78–2.97 Å, Cd–Ag 0.9 per nm² at 2.84 Å, Te–Ag 4.5 per nm² at 2.84–3.06 Å, Hg–Ag 0.9 per nm² at 3.08 Å", "structure": {"cell_A": [[8.964, 6.205, 0.0], [-8.964, 6.205, 0.0], [0.0, 0.0, 57.6]], "symbols": "Se Al Se Al Se Ag Se Ag Se Al Se Al Se Ag Se Ag Se Al Se Al Se Ag Se Ag Se Al Se Al Se Ag Se Ag Se Al Se Al Se Ag Se Ag Se Al Se Al Se Ag Se Ag Se Al Se Al Se Ag Se Ag Se Al Se Al Se Ag Se Ag Se Al Se Al Se Ag Se Ag Se Al Se Al Se Ag Se Ag Se Al Se Al Se Ag Se Ag Se Al Se Al Se Ag Se Ag Te Hg Cd Te Te Hg Cd Te Te Hg Cd Te Te Hg Cd Te Te Hg Cd Te Te Hg Cd Te Te Hg Cd Te Te Hg Cd Te Te Hg Cd Te Te Hg Cd Te Te Hg Cd Te Te Hg Cd Te Te Hg Cd Te Te Hg Cd Te Te Hg Cd Te Te Hg Cd Te Te Hg Cd Te Te Hg Cd Te Te Hg Cd Te Te Hg Cd Te", "substrate_atoms": 96, "positions_from_the_learned_potential_A": [[-1.41, 6.73, 7.08], [-0.37, 8.46, 8.19], [-4.32, 4.37, 7.91], [0.03, 12.35, 8.74], [1.64, 8.09, 9.33], [3.16, 10.18, 10.03], [-7.7, 5.69, 10.76], [0.01, 7.61, 11.35], [-4.48, 3.41, 12.25], [0.0, 11.42, 12.72], [1.71, 7.12, 13.37], [2.99, 9.04, 14.02], [1.49, 10.84, 14.49], [0.0, 6.65, 15.33], [-1.71, 8.56, 15.99], [-0.0, 10.47, 16.64], [1.49, 6.29, 17.49], [2.99, 8.09, 17.95], [1.71, 10.0, 18.61], [-5.98, 5.71, 19.26], [-1.49, 7.52, 19.73], [-0.0, 9.53, 20.57], [-4.7, 5.24, 21.23], [3.05, 7.07, 21.9], [1.49, 9.06, 22.72], [-6.01, 4.71, 23.13], [-1.29, 6.59, 24.09], [0.13, 8.49, 24.62], [-4.21, 4.32, 24.67], [-3.07, 6.36, 26.16], [1.16, 7.93, 26.71], [3.08, 9.24, 25.93], [-7.38, 6.73, 7.08], [2.62, 2.25, 8.19], [-1.33, 10.57, 7.91], [3.02, 6.14, 8.74], [-4.34, 8.09, 9.33], [-2.82, 10.18, 10.03], [4.26, 5.69, 10.76], [-5.96, 7.61, 11.35], [-1.49, 9.61, 12.25], [2.99, 5.21, 12.72], [-4.26, 7.12, 13.37], [-2.99, 9.04, 14.02], [4.48, 4.64, 14.49], [-5.98, 6.65, 15.33], [1.28, 2.36, 15.99], [2.99, 4.27, 16.64], [-4.48, 6.29, 17.49], [-2.99, 8.09, 17.95], [4.7, 3.8, 18.61], [5.98, 5.71, 19.26], [1.49, 1.31, 19.73], [2.99, 3.33, 20.57], [7.25, 5.24, 21.23], [-2.83, 7.03, 21.98], [-4.43, 9.03, 22.71], [6.0, 4.67, 23.19], [-7.3, 6.59, 23.85], [2.99, 2.3, 24.48], [-1.38, 10.36, 24.96], [-0.08, 0.25, 25.82], [-5.29, 7.91, 26.67], [-3.24, 9.33, 26.31], [4.57, 6.73, 7.08], [5.6, 8.46, 8.19], [1.66, 4.37, 7.91], [-2.96, 6.14, 8.74], [-1.35, 1.89, 9.33], [0.17, 3.98, 10.03], [-1.72, 5.69, 10.76], [5.99, 7.61, 11.35], [1.49, 3.41, 12.25], [-2.99, 5.21, 12.72], [-1.28, 0.92, 13.37], [-0.0, 2.83, 14.02], [-1.49, 4.64, 14.49], [5.98, 6.65, 15.33], [4.26, 8.56, 15.99], [-2.99, 4.27, 16.64], [7.47, 6.29, 17.49], [0.0, 1.89, 17.95], [-1.28, 3.8, 18.61], [-0.0, 5.71, 19.26], [4.48, 7.52, 19.73], [-2.99, 3.33, 20.57], [1.28, 5.24, 21.23], [0.05, 0.88, 21.86], [-1.42, 2.9, 22.66], [-0.0, 4.75, 23.19], [4.72, 6.58, 23.86], [-2.88, 2.29, 24.46], [1.69, 4.29, 24.82], [3.2, 6.3, 26.05], [-2.11, 1.73, 26.6], [-0.13, 3.2, 26.2], [-1.87, 2.05, 50.52], [-4.15, 6.93, 49.62], [0.38, 6.92, 49.62], [2.6, 2.12, 50.46], [0.35, 4.92, 47.74], [-1.85, 3.13, 47.95], [2.61, 3.3, 47.9], [-4.08, 4.92, 47.75], [2.63, 1.92, 45.42], [0.39, 6.46, 45.4], [-4.11, 6.46, 45.42], [-1.88, 1.9, 45.41], [-4.1, 5.02, 43.01], [2.62, 3.36, 42.99], [-1.88, 3.35, 43.01], [0.35, 5.0, 43.0], [-1.87, 1.92, 40.6], [-4.12, 6.46, 40.59], [0.34, 6.46, 40.6], [2.58, 1.9, 40.6], [0.35, 5.02, 38.19], [-1.89, 3.36, 38.18], [2.57, 3.35, 38.19], [-4.16, 5.0, 38.19], [2.58, 1.92, 35.78], [0.34, 6.46, 35.77], [-4.16, 6.46, 35.79], [-1.93, 1.9, 35.78], [-4.15, 5.02, 33.37], [2.57, 3.36, 33.36], [-1.93, 3.35, 33.38], [0.3, 5.0, 33.37], [-1.99, 1.63, 31.21], [4.59, 6.31, 30.88], [0.25, 6.41, 30.93], [2.67, 1.91, 30.99], [0.32, 5.0, 28.5], [-1.8, 3.43, 29.21], [2.63, 3.4, 28.63], [4.71, 5.28, 28.29], [-1.87, 8.26, 50.52], [4.82, 6.93, 49.62], [0.38, 0.72, 49.62], [2.6, 8.32, 50.46], [0.35, 11.13, 47.74], [-1.85, 9.34, 47.95], [2.61, 9.5, 47.9], [4.89, 4.92, 47.75], [2.63, 8.12, 45.42], [-8.58, 6.46, 45.4], [4.85, 6.46, 45.42], [-1.88, 8.1, 45.41], [4.86, 5.02, 43.01], [2.62, 9.56, 42.99], [-1.88, 9.56, 43.01], [0.35, 11.2, 43.0], [-1.87, 8.12, 40.6], [4.84, 6.46, 40.59], [0.34, 0.25, 40.6], [2.58, 8.1, 40.6], [0.35, 11.23, 38.19], [-1.89, 9.56, 38.18], [2.57, 9.56, 38.19], [4.81, 5.0, 38.19], [2.58, 8.12, 35.78], [0.34, 0.26, 35.77], [4.8, 6.46, 35.79], [-1.93, 8.1, 35.78], [4.81, 5.02, 33.37], [2.57, 9.56, 33.36], [-1.93, 9.56, 33.38], [0.3, 11.2, 33.37], [-1.98, 8.14, 30.91], [-4.18, 6.27, 30.83], [-8.52, 6.49, 31.01], [2.47, 8.12, 30.96], [0.43, 11.64, 28.42], [-1.8, 10.14, 28.98], [2.41, 9.73, 28.69], [-4.04, 4.88, 28.45]], "relaxed_positions_A": [[-1.41, 6.73, 7.08], [-0.37, 8.46, 8.19], [-4.32, 4.37, 7.91], [0.03, 12.35, 8.74], [1.64, 8.09, 9.33], [3.16, 10.18, 10.03], [-7.7, 5.69, 10.76], [0.01, 7.61, 11.35], [-4.48, 3.41, 12.25], [0.0, 11.42, 12.72], [1.71, 7.12, 13.37], [2.99, 9.04, 14.02], [1.49, 10.84, 14.49], [0.0, 6.65, 15.33], [-1.71, 8.56, 15.99], [0.0, 10.47, 16.64], [1.49, 6.29, 17.49], [2.99, 8.09, 17.95], [1.71, 10.0, 18.61], [-5.98, 5.71, 19.26], [-1.49, 7.52, 19.73], [0.0, 9.53, 20.57], [-4.7, 5.24, 21.23], [3.06, 7.07, 21.9], [1.5, 9.07, 22.72], [-6.0, 4.71, 23.13], [-1.28, 6.6, 24.1], [0.13, 8.5, 24.62], [-4.21, 4.31, 24.67], [-3.05, 6.36, 26.17], [1.16, 7.94, 26.72], [3.12, 9.25, 26.01], [-7.38, 6.73, 7.08], [2.62, 2.25, 8.19], [-1.33, 10.57, 7.91], [3.02, 6.14, 8.74], [-4.34, 8.09, 9.33], [-2.82, 10.18, 10.03], [4.26, 5.69, 10.76], [-5.96, 7.61, 11.35], [-1.49, 9.61, 12.25], [2.99, 5.21, 12.72], [-4.26, 7.12, 13.37], [-2.99, 9.04, 14.02], [4.48, 4.64, 14.49], [-5.98, 6.65, 15.33], [1.28, 2.36, 15.99], [2.99, 4.27, 16.64], [-4.48, 6.29, 17.49], [-2.99, 8.09, 17.95], [4.7, 3.8, 18.61], [5.98, 5.71, 19.26], [1.49, 1.31, 19.73], [2.99, 3.33, 20.57], [7.25, 5.24, 21.23], [-2.82, 7.02, 21.98], [-4.43, 9.03, 22.71], [6.0, 4.67, 23.19], [-7.3, 6.59, 23.87], [2.99, 2.31, 24.48], [-1.39, 10.36, 24.96], [-0.08, 0.25, 25.83], [-5.29, 7.91, 26.67], [-3.2, 9.33, 26.39], [4.57, 6.73, 7.08], [5.6, 8.46, 8.19], [1.66, 4.37, 7.91], [-2.96, 6.14, 8.74], [-1.35, 1.89, 9.33], [0.17, 3.98, 10.03], [-1.72, 5.69, 10.76], [5.99, 7.61, 11.35], [1.49, 3.41, 12.25], [-2.99, 5.21, 12.72], [-1.28, 0.92, 13.37], [0.0, 2.83, 14.02], [-1.49, 4.64, 14.49], [5.98, 6.65, 15.33], [4.26, 8.56, 15.99], [-2.99, 4.27, 16.64], [7.47, 6.29, 17.49], [0.0, 1.89, 17.95], [-1.28, 3.8, 18.61], [0.0, 5.71, 19.26], [4.48, 7.52, 19.73], [-2.99, 3.33, 20.57], [1.28, 5.24, 21.23], [0.06, 0.87, 21.87], [-1.41, 2.9, 22.66], [0.0, 4.76, 23.19], [4.72, 6.59, 23.87], [-2.87, 2.29, 24.46], [1.69, 4.29, 24.82], [3.19, 6.3, 26.08], [-2.12, 1.73, 26.6], [-0.1, 3.19, 26.25], [-1.87, 2.05, 50.53], [-4.15, 6.93, 49.63], [0.38, 6.92, 49.63], [2.59, 2.12, 50.47], [0.35, 4.92, 47.75], [-1.85, 3.13, 47.96], [2.61, 3.29, 47.91], [-4.08, 4.92, 47.76], [2.63, 1.92, 45.43], [0.39, 6.46, 45.41], [-4.11, 6.45, 45.43], [-1.88, 1.9, 45.42], [-4.1, 5.02, 43.02], [2.61, 3.36, 43.0], [-1.88, 3.35, 43.02], [0.35, 5.0, 43.01], [-1.87, 1.92, 40.61], [-4.12, 6.46, 40.6], [0.34, 6.45, 40.61], [2.58, 1.9, 40.61], [0.35, 5.02, 38.2], [-1.89, 3.36, 38.19], [2.57, 3.35, 38.2], [-4.16, 5.0, 38.2], [2.58, 1.92, 35.79], [0.34, 6.46, 35.78], [-4.16, 6.45, 35.79], [-1.93, 1.9, 35.79], [-4.15, 5.02, 33.38], [2.56, 3.36, 33.37], [-1.94, 3.35, 33.39], [0.3, 5.0, 33.38], [-1.99, 1.62, 31.23], [4.59, 6.3, 30.88], [0.26, 6.41, 30.94], [2.68, 1.92, 30.99], [0.31, 5.0, 28.51], [-1.81, 3.42, 29.23], [2.63, 3.41, 28.6], [4.72, 5.28, 28.29], [-1.87, 8.25, 50.53], [4.81, 6.93, 49.63], [0.38, 0.72, 49.63], [2.59, 8.32, 50.47], [0.35, 11.13, 47.75], [-1.85, 9.34, 47.96], [2.61, 9.5, 47.91], [4.89, 4.92, 47.76], [2.63, 8.12, 45.43], [-8.58, 6.46, 45.41], [4.85, 6.45, 45.43], [-1.88, 8.1, 45.42], [4.86, 5.02, 43.02], [2.61, 9.56, 43.0], [-1.88, 9.56, 43.02], [0.35, 11.2, 43.01], [-1.87, 8.12, 40.61], [4.84, 6.46, 40.6], [0.34, 0.25, 40.61], [2.58, 8.1, 40.61], [0.35, 11.22, 38.2], [-1.89, 9.56, 38.19], [2.57, 9.56, 38.2], [4.81, 5.0, 38.2], [2.58, 8.12, 35.79], [0.34, 0.26, 35.78], [4.8, 6.45, 35.79], [-1.93, 8.1, 35.79], [4.81, 5.02, 33.38], [2.56, 9.56, 33.37], [-1.94, 9.56, 33.39], [0.3, 11.2, 33.38], [-1.98, 8.13, 30.92], [-4.19, 6.26, 30.83], [-8.51, 6.5, 31.02], [2.47, 8.12, 30.97], [0.42, 11.64, 28.43], [-1.8, 10.14, 29.01], [2.41, 9.74, 28.72], [-4.04, 4.87, 28.45]], "largest_force_eV_per_A": 0.031}, "notes_on_the_results": {"warnings": ["The joined cell has rearranged, moving an atom of Ag in AgAlSe₂ by 1.4 Å, and another search could end elsewhere."]}, "run_times": ["structure search with the learned potential PET-MAD and D3 (176 atoms): 337 s on 16 vCPUs (AMD EPYC).", "r²SCAN+rVV10 potentials and edges of a bulk crystal in our DFT code, 2 runs (4 to 8 atoms): 4 to 6 s each on 16 vCPUs (AMD EPYC).", "HSE06 band edges of a bulk crystal in our DFT code, 2 runs (4 to 8 atoms): 8 to 9 s each on 16 vCPUs (AMD EPYC).", "r²SCAN+rVV10 relaxation of a slab in our DFT code, 5 runs (80 to 176 atoms): 74 to 631 s each on 16 vCPUs (AMD EPYC).", "r²SCAN+rVV10 single point of a slab in our DFT code, 5 runs (80 to 176 atoms): 58 to 341 s each on 16 vCPUs (AMD EPYC)."]}